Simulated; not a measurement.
{"formula": "FrAgNpSe3", "space_group": "Cmcm", "property": "Bader charges", "method": {"name": "r²SCAN+rVV10, with Bader's analysis of the density", "program": "our DFT code", "known_error": "In our tests on over 100 crystals, our DFT code's and VASP's mean charges of an element differed by 0.01 e in the median, and by about 0.3 e at most, in perchlorates, where our DFT code's match a calculation with all the electrons."}, "notes": ["Sites are numbered by element in the order of the structure's list, and are given only where an element's atoms differ by 0.05 e or more.", "A Bader charge is not an oxidation state: in a salt it's usually smaller, and in an alloy it also counts how the atoms share the space.", "Our own script averages the atoms' charges, and gives any maximum of the density on a bond between two like atoms of a non-metal or metalloid to those atoms.", "The values leave out spin–orbit coupling.", "The remaining notes are on the crystal's structure and ground state.", "Nearly all the compounds of Fr from which the hull is built are copies of like elements' compounds, so a missing competing phase is likelier than usual.", "A partly filled 5f shell has several states in r²SCAN, and a calculation can end in one that is up to 0.1 eV per atom above the lowest, with another gap and another ranking of the magnetic orders.", "The ground state's moments on neptunium are the spins alone, without the orbital moments that spin–orbit coupling brings. The real moments on neptunium, and their order, may be quite different, or they may vanish.", "r²SCAN puts the filled 5f levels of neptunium too high and the empty ones too low, so the real gap may be much wider than r²SCAN's.", "With spin–orbit coupling a gap in r²SCAN+rVV10 is usually too narrow, so it needn't be nearer the real one than the gap without.", "r²SCAN+rVV10 can choose the wrong magnetic order, or give one to a crystal that really has none."], "caution": "The crystal's structure or ground state is in some doubt; see the notes after the results.", "values": {"mean_charges_e": {"Fr": 0.81, "Ag": 0.18, "Np": 1.89, "Se": -0.96}, "charges_of_unlike_sites_e": {"Se1": -0.91, "Se2": -0.98}, "mean_basin_volumes_Å3": {"Fr": 41.1, "Ag": 20.7, "Np": 20.3, "Se": 33.8}}, "structure": {"cell": {"a": 4.241, "b": 15.947, "c": 10.857}, "sites": [["Fr", "4c", 0, 0.255, 0.25], ["Ag", "4c", 0, 0.5418, 0.25], ["Np", "4a", 0, 0, 0], ["Se", "4c", 0, 0.9429, 0.25], ["Se", "8f", 0, 0.3821, 0.5389]], "relaxed_in": "r²SCAN+rVV10", "starting_structure": "a guess, made by putting other elements into another crystal's structure, with its cell estimated from like compounds, by learned potentials and a fit to DFT's volumes"}, "ground_state": {"method": "r²SCAN+rVV10", "program": "our DFT code", "energy_above_hull_meV_per_atom": 0, "magnetic_order": "antiferromagnetic"}, "notes_on_the_results": {"notes": ["The remaining notes are on the crystal's structure and ground state.", "The ground state's band edges weren't searched for again with spin–orbit coupling, so its gap with that may be too wide."]}, "run_times": {"this_property": ["Our DFT code, r²SCAN+rVV10 single point with Bader charges (24 atoms, 60 k-points, spin-polarised): 3.2 min on 16 vCPUs (Intel Xeon)."]}}